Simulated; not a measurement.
{"series": "Reactions of NbHF4 in the gas: exchange at Nb–F", "what_changes": "the other molecule", "about": "These values are gathered from the members' own records, and the series may have further members that aren't given here. A pair of members is compared in the methods that have both. The methods disagree on it if two put it in opposite orders, each by more than any stated margin, and it's otherwise too close to tell if one is within that margin. Signs are counted likewise. A percentage is null where the mean size is within the margin. Agreement between methods doesn't show that they're right.", "quantities": [{"quantity": "the reaction's enthalpy at 298 K, in kJ/mol", "methods_and_checks": ["Single points in def2-TZVPD in PySCF, on ωB97X-D3(BJ) structures (or in a few cases ωB97X-V's) that the learned potential OrbMol-v2 proposed, with harmonic thermal terms. Each is one reaction of free molecules in the gas, which was listed by rule, and the pair may react faster in another way. Against measurements on small molecules, ωB97M-V missed three of our five marks. Its reaction enthalpies are off by 7 kJ/mol on average (8%) in 27 cases with no transition metal, which passed, and by 20 (24%) in 14 with one, which missed. Its 16 rates of abstraction are off threefold on average, which passed. Its 12 other rates are off twentyfold, and their changes between like cases by 106%, which missed. The worst are its only two of transition metals: Ti(NMe2)4 with NH3 is ten million times too slow, for no known reason, and Fe(CO)4 with H2, which changes spin, 20,000 times too fast. Its 20 activation energies are off by 7 kJ/mol (42%), which missed. In that order CCSD(T), which lacks that Ti case, is off by 6%, 16%, elevenfold, eightfold and 21%. Four more cases have no calculated rate. Nearly all the rates are of silanes and germanes, and none is of Mo, W, Ru, Rh or Ir, nor of an exchange between centres, a silylation, an addition to an oxo or a transfer of O."], "members": [{"member": "NbHF4 + AlH3 → NbH2F3 + AlH2F", "note": "Its own record has doubts.", "ωB97M-V": -15.2, "PW6B95-D3(BJ)": -15.6, "PBE0-D3(BJ)": -12.0, "r²SCAN-D4": -6.9}, {"member": "NbHF4 + BH3 → NbH2F3 + BH2F", "ωB97M-V": 23.0, "PW6B95-D3(BJ)": 19.0, "PBE0-D3(BJ)": 21.8, "r²SCAN-D4": 32.0}, {"member": "NbHF4 + H2 → NbH2F3 + HF", "ωB97M-V": 161.5, "PW6B95-D3(BJ)": 162.4, "PBE0-D3(BJ)": 157.1, "r²SCAN-D4": 178.1}, {"member": "NbHF4 + SiH4 → NbH2F3 + SiH3F", "ωB97M-V": 48.8, "PW6B95-D3(BJ)": 49.5, "PBE0-D3(BJ)": 53.4, "r²SCAN-D4": 60.3}], "agreement": {"margin": 4.0, "all methods": {"on_each_member's_sign": {"agree": 4, "disagree": 0}, "on_each_pair's_order": {"agree": 6, "disagree": 0}}, "PW6B95-D3(BJ) against ωB97M-V": {"on_each_member's_sign": {"agree": 4, "disagree": 0}, "on_each_pair's_order": {"agree": 6, "disagree": 0}, "mean_difference": -0.7, "mean_absolute_difference_as_percent_of_the_mean_size": 2.4, "mean_absolute_difference_in_changes_between_members_as_percent_of_their_mean_size": 2.8}, "PBE0-D3(BJ) against ωB97M-V": {"on_each_member's_sign": {"agree": 4, "disagree": 0}, "on_each_pair's_order": {"agree": 6, "disagree": 0}, "mean_difference": 0.55, "mean_absolute_difference_as_percent_of_the_mean_size": 5.4, "mean_absolute_difference_in_changes_between_members_as_percent_of_their_mean_size": 5.6}, "r²SCAN-D4 against ωB97M-V": {"on_each_member's_sign": {"agree": 4, "disagree": 0}, "on_each_pair's_order": {"agree": 6, "disagree": 0}, "mean_difference": 11.3, "mean_absolute_difference_as_percent_of_the_mean_size": 18.3, "mean_absolute_difference_in_changes_between_members_as_percent_of_their_mean_size": 4.9}}}, {"quantity": "the enthalpy of the fastest path's highest saddle over the free reactants at 298 K, in kJ/mol", "methods_and_checks": ["Single points in def2-TZVPD in PySCF, on ωB97X-D3(BJ) structures (or in a few cases ωB97X-V's) that the learned potential OrbMol-v2 proposed, with harmonic thermal terms. Each is one reaction of free molecules in the gas, which was listed by rule, and the pair may react faster in another way. Against measurements on small molecules, ωB97M-V missed three of our five marks. Its reaction enthalpies are off by 7 kJ/mol on average (8%) in 27 cases with no transition metal, which passed, and by 20 (24%) in 14 with one, which missed. Its 16 rates of abstraction are off threefold on average, which passed. Its 12 other rates are off twentyfold, and their changes between like cases by 106%, which missed. The worst are its only two of transition metals: Ti(NMe2)4 with NH3 is ten million times too slow, for no known reason, and Fe(CO)4 with H2, which changes spin, 20,000 times too fast. Its 20 activation energies are off by 7 kJ/mol (42%), which missed. In that order CCSD(T), which lacks that Ti case, is off by 6%, 16%, elevenfold, eightfold and 21%. Four more cases have no calculated rate. Nearly all the rates are of silanes and germanes, and none is of Mo, W, Ru, Rh or Ir, nor of an exchange between centres, a silylation, an addition to an oxo or a transfer of O."], "members": [{"member": "NbHF4 + H2 → NbH2F3 + HF", "ωB97M-V": 146.3, "PW6B95-D3(BJ)": 148.1, "PBE0-D3(BJ)": 136.6, "r²SCAN-D4": 139.9}, {"member": "NbHF4 + SiH4 → NbH2F3 + SiH3F", "ωB97M-V": 72.4, "PW6B95-D3(BJ)": 68.1, "PBE0-D3(BJ)": 70.0, "r²SCAN-D4": 70.3}], "agreement": {"margin": 4.0, "all methods": {"on_each_member's_sign": {"agree": 2, "disagree": 0}, "on_each_pair's_order": {"agree": 1, "disagree": 0}}, "PW6B95-D3(BJ) against ωB97M-V": {"on_each_member's_sign": {"agree": 2, "disagree": 0}, "on_each_pair's_order": {"agree": 1, "disagree": 0}, "mean_difference": -1.25, "mean_absolute_difference_as_percent_of_the_mean_size": 2.8, "mean_absolute_difference_in_changes_between_members_as_percent_of_their_mean_size": 8.3}, "PBE0-D3(BJ) against ωB97M-V": {"on_each_member's_sign": {"agree": 2, "disagree": 0}, "on_each_pair's_order": {"agree": 1, "disagree": 0}, "mean_difference": -6.05, "mean_absolute_difference_as_percent_of_the_mean_size": 5.5, "mean_absolute_difference_in_changes_between_members_as_percent_of_their_mean_size": 9.9}, "r²SCAN-D4 against ωB97M-V": {"on_each_member's_sign": {"agree": 2, "disagree": 0}, "on_each_pair's_order": {"agree": 1, "disagree": 0}, "mean_difference": -4.25, "mean_absolute_difference_as_percent_of_the_mean_size": 3.9, "mean_absolute_difference_in_changes_between_members_as_percent_of_their_mean_size": 5.8}}}]}